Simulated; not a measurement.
{"series": "Diffusion of Ni along interfaces of Mo (bcc)", "what_changes": "the liner or cap", "about": "These values are gathered from the members' own records, and the series may have further members that aren't given here. A pair of members is compared in the methods that have both. The methods disagree on it if two put it in opposite orders, each by more than any stated margin, and it's otherwise too close to tell if one is within that margin. Signs are counted likewise. A percentage is null where the mean size is within the margin. Agreement between methods doesn't show that they're right.", "quantities": [{"quantity": "activation energy in the easiest direction, in eV", "methods_and_checks": ["r²SCAN forms and saddles in the DFT code, from a learned potential's search, with the other methods as single points on those structures, scaled to their own lattices. They're at 0 K, with one defect in a small periodic cell. Each activation energy counts from the lowest state in its own cell, so an interface that binds the mover can have a higher one than the crystal and still carry more. H, B, C, N and O were made to travel only as interstitials. Guests weren't tried inside the liner or cap. This sort missed its lab check, of activation energies along wires' interfaces. Differences between liners or caps were off by 0.39 eV, or 128% of their measured size. Real liners and caps are often amorphous, and ours are crystals."], "members": [{"member": "coincidence interface of Mo(001) with TiN(001)", "r²SCAN": 3.64, "PBEsol": 3.65, "RPBE": 3.29}, {"member": "coincidence interface of Mo(110) with Si-terminated 3C-SiC(111)", "r²SCAN": 1.59, "PBEsol": 1.7, "RPBE": 1.47}, {"member": "coincidence interface of Mo(110) with Ta-terminated WC-type TaN(0001)", "r²SCAN": 4.13, "PBEsol": 3.95, "RPBE": 3.71}, {"member": "coincidence interface of Mo(110) with Ti-terminated TiN(111)", "r²SCAN": 3.74, "PBEsol": 3.7, "RPBE": 3.45}], "agreement": {"margin": 0.05, "all methods": {"on_each_member's_sign": {"agree": 4, "disagree": 0}, "on_each_pair's_order": {"agree": 5, "disagree": 0, "too_close_to_tell": 1}}, "PBEsol against r²SCAN": {"on_each_member's_sign": {"agree": 4, "disagree": 0}, "on_each_pair's_order": {"agree": 5, "disagree": 0, "too_close_to_tell": 1}, "mean_difference": -0.025, "mean_absolute_difference_as_percent_of_the_mean_size": 2.6, "mean_absolute_difference_in_changes_between_members_as_percent_of_their_mean_size": 11.9}, "RPBE against r²SCAN": {"on_each_member's_sign": {"agree": 4, "disagree": 0}, "on_each_pair's_order": {"agree": 6, "disagree": 0}, "mean_difference": -0.295, "mean_absolute_difference_as_percent_of_the_mean_size": 9.0, "mean_absolute_difference_in_changes_between_members_as_percent_of_their_mean_size": 12.4}}}, {"quantity": "segregation energy of the lowest state, in eV (negative where it's bound)", "methods_and_checks": ["r²SCAN forms and saddles in the DFT code, from a learned potential's search, with the other methods as single points on those structures, scaled to their own lattices. They're at 0 K, with one defect in a small periodic cell. Each activation energy counts from the lowest state in its own cell, so an interface that binds the mover can have a higher one than the crystal and still carry more. H, B, C, N and O were made to travel only as interstitials. Guests weren't tried inside the liner or cap. This sort missed its lab check, of activation energies along wires' interfaces. Differences between liners or caps were off by 0.39 eV, or 128% of their measured size. Real liners and caps are often amorphous, and ours are crystals."], "members": [{"member": "coincidence interface of Mo(001) with TiN(001)", "r²SCAN": -2.74, "PBEsol": -2.55, "RPBE": -2.43}, {"member": "coincidence interface of Mo(110) with Si-terminated 3C-SiC(111)", "r²SCAN": -0.79, "PBEsol": -0.7, "RPBE": -0.68}, {"member": "coincidence interface of Mo(110) with Ta-terminated WC-type TaN(0001)", "r²SCAN": -0.52, "PBEsol": -0.49, "RPBE": -0.47}, {"member": "coincidence interface of Mo(110) with Ti-terminated TiN(111)", "r²SCAN": -0.44, "PBEsol": -0.42, "RPBE": -0.42}], "agreement": {"margin": 0.05, "all methods": {"on_each_member's_sign": {"agree": 4, "disagree": 0}, "on_each_pair's_order": {"agree": 5, "disagree": 0, "too_close_to_tell": 1}}, "PBEsol against r²SCAN": {"on_each_member's_sign": {"agree": 4, "disagree": 0}, "on_each_pair's_order": {"agree": 6, "disagree": 0}, "mean_difference": 0.0825, "mean_absolute_difference_as_percent_of_the_mean_size": 7.3, "mean_absolute_difference_in_changes_between_members_as_percent_of_their_mean_size": 7.9}, "RPBE against r²SCAN": {"on_each_member's_sign": {"agree": 4, "disagree": 0}, "on_each_pair's_order": {"agree": 5, "disagree": 0, "too_close_to_tell": 1}, "mean_difference": 0.123, "mean_absolute_difference_as_percent_of_the_mean_size": 10.9, "mean_absolute_difference_in_changes_between_members_as_percent_of_their_mean_size": 13.0}}}, {"quantity": "activation energy in the easiest direction less the perfect crystal's, in eV", "methods_and_checks": ["r²SCAN forms and saddles in the DFT code, from a learned potential's search, with the other methods as single points on those structures, scaled to their own lattices. They're at 0 K, with one defect in a small periodic cell. Each activation energy counts from the lowest state in its own cell, so an interface that binds the mover can have a higher one than the crystal and still carry more. H, B, C, N and O were made to travel only as interstitials. Guests weren't tried inside the liner or cap. This sort missed its lab check, of activation energies along wires' interfaces. Differences between liners or caps were off by 0.39 eV, or 128% of their measured size. Real liners and caps are often amorphous, and ours are crystals."], "members": [{"member": "coincidence interface of Mo(001) with TiN(001)", "r²SCAN": -0.4, "PBEsol": -0.21, "RPBE": -0.33}, {"member": "coincidence interface of Mo(110) with Si-terminated 3C-SiC(111)", "r²SCAN": -2.45, "PBEsol": -2.16, "RPBE": -2.15}, {"member": "coincidence interface of Mo(110) with Ta-terminated WC-type TaN(0001)", "r²SCAN": 0.08, "PBEsol": 0.08, "RPBE": 0.09}, {"member": "coincidence interface of Mo(110) with Ti-terminated TiN(111)", "r²SCAN": -0.3, "PBEsol": -0.17, "RPBE": -0.18}], "agreement": {"margin": 0.05, "all methods": {"on_each_member's_sign": {"agree": 4, "disagree": 0}, "on_each_pair's_order": {"agree": 5, "disagree": 0, "too_close_to_tell": 1}}, "PBEsol against r²SCAN": {"on_each_member's_sign": {"agree": 4, "disagree": 0}, "on_each_pair's_order": {"agree": 5, "disagree": 0, "too_close_to_tell": 1}, "mean_difference": 0.153, "mean_absolute_difference_as_percent_of_the_mean_size": 18.9, "mean_absolute_difference_in_changes_between_members_as_percent_of_their_mean_size": 12.1}, "RPBE against r²SCAN": {"on_each_member's_sign": {"agree": 4, "disagree": 0}, "on_each_pair's_order": {"agree": 6, "disagree": 0}, "mean_difference": 0.125, "mean_absolute_difference_as_percent_of_the_mean_size": 15.5, "mean_absolute_difference_in_changes_between_members_as_percent_of_their_mean_size": 12.0}}}, {"quantity": "activation energy of that mover's dilute flux in the easiest direction less the perfect crystal's, in eV (with the segregation energy counted)", "methods_and_checks": ["r²SCAN forms and saddles in the DFT code, from a learned potential's search, with the other methods as single points on those structures, scaled to their own lattices. They're at 0 K, with one defect in a small periodic cell. Each activation energy counts from the lowest state in its own cell, so an interface that binds the mover can have a higher one than the crystal and still carry more. H, B, C, N and O were made to travel only as interstitials. Guests weren't tried inside the liner or cap. This sort missed its lab check, of activation energies along wires' interfaces. Differences between liners or caps were off by 0.39 eV, or 128% of their measured size. Real liners and caps are often amorphous, and ours are crystals."], "members": [{"member": "coincidence interface of Mo(001) with TiN(001)", "r²SCAN": -3.14, "PBEsol": -2.76, "RPBE": -2.76}, {"member": "coincidence interface of Mo(110) with Si-terminated 3C-SiC(111)", "r²SCAN": -3.24, "PBEsol": -2.87, "RPBE": -2.84}, {"member": "coincidence interface of Mo(110) with Ta-terminated WC-type TaN(0001)", "r²SCAN": -0.43, "PBEsol": -0.41, "RPBE": -0.39}, {"member": "coincidence interface of Mo(110) with Ti-terminated TiN(111)", "r²SCAN": -0.74, "PBEsol": -0.58, "RPBE": -0.6}], "agreement": {"margin": 0.05, "all methods": {"on_each_member's_sign": {"agree": 4, "disagree": 0}, "on_each_pair's_order": {"agree": 6, "disagree": 0}}, "PBEsol against r²SCAN": {"on_each_member's_sign": {"agree": 4, "disagree": 0}, "on_each_pair's_order": {"agree": 6, "disagree": 0}, "mean_difference": 0.233, "mean_absolute_difference_as_percent_of_the_mean_size": 12.3, "mean_absolute_difference_in_changes_between_members_as_percent_of_their_mean_size": 11.9}, "RPBE against r²SCAN": {"on_each_member's_sign": {"agree": 4, "disagree": 0}, "on_each_pair's_order": {"agree": 6, "disagree": 0}, "mean_difference": 0.24, "mean_absolute_difference_as_percent_of_the_mean_size": 12.7, "mean_absolute_difference_in_changes_between_members_as_percent_of_their_mean_size": 12.2}}}]}